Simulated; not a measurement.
{"formula": "Gd3Ni2Rh2Si4", "space_group": "Immm", "property": "orbital make-up of the electronic states", "method": {"name": "r²SCAN, with Löwdin's projections of the states", "program": "our DFT code", "known_error": "In our tests on 61 crystals, our DFT code and VASP agreed within 0.05 eV on a centre and 1 point on a share nine times in ten, but another choice of orbitals often changes a share by 10 to 60% of itself, and typically moves a centre by 0.1 eV, or by 0.3 for an early metal's d and 0.7 for a metal's p."}, "notes": ["Our DFT code projects the states on free atoms' orbitals, made orthogonal by Löwdin's method, and our own script averages over energy, so counts and shares are approximate.", "A shell's centre is the mean energy of the middle 80% of its filled states, over all its element's atoms, and its marks are the means around their 10% and 90% points. Its count includes its share of the bonds, so a formally empty shell has one too.", "r²SCAN puts Gd's filled 4f states about 3 eV too high, and its empty ones too low.", "Energies are from the Fermi level, and states are counted down to −12 eV, or −17 for Gd 5d and Si 3p. A shell may have gaps between its marks, so its centre is a mean and needn't be a level. Weight in a distant band can pull a mark far out, and the centre too.", "Densities of states are of both spins, and are converged to about 5%, except beside narrow peaks and in dips. Those at the Fermi level are averaged over about 0.1 eV, so beside a steep edge they take in its tail.", "The rest of the states lies in shells that aren't named, such as most elements' outer s, or in no orbital, as between the atoms. Most metals' empty p shells aren't projected on, so their neighbours' counts and shares take in part of that weight.", "The d shell of Gd is wide enough to take in part of the neighbours' states, so its weight in the filled states and at the Fermi level can be too high.", "These states are calculated without spin–orbit coupling, which would split Gd 4f.", "The remaining notes are on the crystal's structure and ground state.", "r²SCAN can choose the wrong magnetic order in a metal."], "values": {"filled_shells": {"Gd 5d": {"electrons_per_atom": 2.1, "centre_eV": -2.63, "lower_mark_eV": -7.4, "upper_mark_eV": -0.4}, "Gd 4f": {"electrons_per_atom": 7.1, "centre_eV": -5.04, "lower_mark_eV": -5.1, "upper_mark_eV": -4.9}, "Ni 3d": {"electrons_per_atom": 8.9, "centre_eV": -1.99, "lower_mark_eV": -3.1, "upper_mark_eV": -1.0}, "Rh 4d": {"electrons_per_atom": 8.4, "centre_eV": -3.3, "lower_mark_eV": -5.5, "upper_mark_eV": -1.6}, "Si 3p": {"electrons_per_atom": 2.9, "centre_eV": -3.18, "lower_mark_eV": -5.6, "upper_mark_eV": -0.7}}, "states_at_the_fermi_level_per_eV_per_atom": 0.45, "mean_states_per_eV_per_atom_in_ranges_from_the_fermi_level": {"−1.5 to 0 eV": 0.67, "−0.3 to 0 eV": 0.5, "0 to 0.3 eV": 0.44, "0 to 1.5 eV": 0.5}, "shares_at_the_fermi_level_percent": {"Gd 5d": 37, "Si 3p": 25, "Ni 3d": 17, "Rh 4d": 9, "Gd 4f": 2, "the rest": 10}, "states_at_the_fermi_level_per_eV_per_atom_of_its_element": {"Gd 5d": 0.62, "Gd 4f": 0.026, "Ni 3d": 0.43, "Rh 4d": 0.23, "Si 3p": 0.3}}, "structure": {"cell": {"a": 4.05, "b": 4.044, "c": 23.465}, "sites": [["Gd", "2a", 0, 0, 0], ["Gd", "4j", 0.5, 0, 0.144], ["Ni", "4j", 0.5, 0, 0.4027], ["Rh", "4i", 0, 0, 0.2493], ["Si", "4i", 0, 0, 0.4489], ["Si", "4j", 0.5, 0, 0.3052]], "relaxed_in": "r²SCAN", "starting_structure": "a guess, made by putting other elements into another crystal's structure, and relaxing or resizing it with learned potentials"}, "ground_state": {"method": "r²SCAN", "program": "our DFT code", "energy_above_hull_meV_per_atom": 0, "magnetic_order": "antiferromagnetic"}, "notes_on_the_results": {"notes": ["Within 1.5 eV of the Fermi level the density of states, per eV and atom and averaged over about 0.1 eV, is highest (1.07) at the lower end of that range. Within 1.5 eV of the Fermi level it is lowest (0.36) at +1.30 eV."]}, "run_times": {"this_property": ["Our DFT code, r²SCAN single point with density of states (22 atoms, 405 k-points, 2,601-point k-mesh for the density of states, spin-polarised): 8.8 min on 16 vCPUs (Intel Xeon)."]}}